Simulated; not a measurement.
{"property": "wetting of a surface by a metal: the energies of its first pseudomorphic layers", "metal": "Pd", "substrate": "Cu(111)", "series": ["Whole layers on Cu(111), by the metal", "Whole layers of Pd, by the substrate"], "slab": "The slab was cut from the bulk crystal, and its lowest 2 atoms are held. Its cell has 8 atoms.", "method": "Plane-wave PAW DFT, with a dipole correction, a 19×19 k-mesh and 0.15 eV of Gaussian smearing, from which the energies are extrapolated to none. r²SCAN+rVV10 (cutoff 450 eV) chose the structures. PBEsol (420 eV), rev-vdW-DF2 (420 eV) and RPBE (420 eV) relaxed those again wherever they give a value, with no wider search. Each of these has its own lattice constant. In the DFT code each final energy had a search for lower electronic states with collinear spins, which doesn't try every magnetic order. There is no spin–orbit, zero-point or thermal term, and no vibrations were calculated. The free atom is in each method's lowest state, which needn't be the real atom's.", "search": "Each layer has one atom in the face's smallest cell. It was relaxed from each deep hollow of the best stack so far. Each method then relaxed the best again from a shifted start with no symmetry, while the other places may be saddles. The buried layer began as the first, with its atom and the substrate's top one swapped. The face's smallest cell allows nothing with a longer period, such as a slightly denser or looser layer, a dislocation, a ripple, or an alloy or antiferromagnetic order within a layer, any of which could lie lower. The clean face is unreconstructed too, which favours wetting where the real one reconstructs.", "definitions": "A layer's energy is the best stack's with it less the best without it, for each atom, over the unstrained bulk metal. If the first is negative, a whole layer is lower than large islands on this bare surface, so the metal wets it in equilibrium. If it's positive, this pseudomorphic layer alone doesn't wet.", "known_errors": "This method missed our own mark against measurements. In r²SCAN+rVV10 the first layer's sign gave the observed growth in 29 of 35 pairs, and wrongly said 'wets' in 1 and 'does not wet' in 5, while guessing that metals alone are wetted gets 29. Most of the latter misses are cobalt's. Real growth needn't be in equilibrium, and no nitride or carbide was among those pairs. On twelve of their own faces, metals' layers, which should be zero, were within 0.04 eV of it (about 1% of their cohesive energies). The smallest cell can hold a layer that isn't stable. Growing a stack layer by layer can miss a lower one. ", "doubts": ["Bulk Pd is magnetic in r²SCAN+rVV10 and RPBE, which the real metal isn't."], "layers'_energies_over_the_bulk_metal_eV": {"layer 1": {"r²SCAN+rVV10": 0.0, "PBEsol": -0.04, "rev-vdW-DF2": -0.03, "RPBE": -0.1}, "layer 2": {"r²SCAN+rVV10": 0.42, "PBEsol": 0.39, "rev-vdW-DF2": 0.34, "RPBE": 0.3}, "layer 3": {"r²SCAN+rVV10": 0.3, "PBEsol": 0.25, "rev-vdW-DF2": 0.22, "RPBE": 0.18}}, "agreement_on_the_sign": {"layer 1": "too close to tell, as a value is within 0.04 eV of zero", "layer 2": "all 4 methods agree", "layer 3": "all 4 methods agree"}, "first_layer's_change_of_the_surface_energy_J_per_m2": {"r²SCAN+rVV10": 0.0, "PBEsol": -0.1, "rev-vdW-DF2": -0.08, "RPBE": -0.27}, "first_layer's_binding_against_free_atoms_eV": {"r²SCAN+rVV10": 4.44, "PBEsol": 4.48, "rev-vdW-DF2": 4.05, "RPBE": 3.19}, "first_layer_buried_under_the_substrate's_top_layer_over_lying_on_it_eV": {"r²SCAN+rVV10": 0.13, "PBEsol": 0.12, "rev-vdW-DF2": 0.07, "RPBE": 0.1}, "free_atom's_unpaired_electrons": {"r²SCAN+rVV10": 0.0, "PBEsol": 0.0, "rev-vdW-DF2": 0.0, "RPBE": 0.0}, "bulk_metal_cohesive_energy_eV": {"r²SCAN+rVV10": 4.44, "PBEsol": 4.44, "rev-vdW-DF2": 4.02, "RPBE": 3.09}, "in_r²SCAN+rVV10": {"surface_cell_ang": [[2.518, 0.0], [1.259, 2.18]], "bulk_metal": "fcc, with a = 3.890 Å", "principal_strains_of_the_layers_percent": {"against its own fcc (111)": [-8.5, -8.5]}, "clean_slab": {"work_function_eV": 4.95}, "with 1 layer": {"neighbours_beneath_from_the_first_layer_up": ["3 Cu at 2.63 Å, and straight above Cu at a depth of 6.30 Å"], "top_layer's_other_places_over_this_one_eV": {"3 Cu at 2.63 Å, and straight above Cu at a depth of 4.25 Å": 0.01}, "bader_charges_from_the_first_layer_up_e": [-0.13], "Hirshfeld_moments_from_the_first_layer_up_muB": [0.0], "top_layer's_d_band_centre_within_-10_to_8_eV_of_the_Fermi_level_eV": -2.62, "work_function_eV": 5.21, "atoms_ang": ["Cu 1.259 0.727 2.000", "Cu 2.518 1.454 4.056", "Cu 0.002 0.001 6.107", "Cu 1.261 0.727 8.165", "Cu 2.519 1.455 10.220", "Cu 0.004 0.000 12.280", "Cu 1.261 0.729 14.336", "Cu 2.521 1.455 16.385", "Pd 3.780 2.182 18.577"]}, "with 2 layers": {"neighbours_beneath_from_the_first_layer_up": ["3 Cu at 2.64 Å, and straight above Cu at a depth of 6.30 Å", "2 Pd at 2.85 Å and 1 Pd at 2.86 Å, and straight above Cu at a depth of 4.66 Å"], "top_layer's_other_places_over_this_one_eV": {"3 Pd at 2.85 Å, and straight above Cu at a depth of 6.70 Å": 0.0}, "bader_charges_from_the_first_layer_up_e": [-0.07, -0.04], "Hirshfeld_moments_from_the_first_layer_up_muB": [0.0, 0.0], "top_layer's_d_band_centre_within_-10_to_8_eV_of_the_Fermi_level_eV": -2.31, "work_function_eV": 5.49, "atoms_ang": ["Cu 1.259 0.727 2.000", "Cu 2.518 1.454 4.056", "Cu 0.000 0.000 6.106", "Cu 1.258 0.727 8.163", "Cu 2.517 1.454 10.216", "Cu -0.001 0.001 12.275", "Cu 1.258 0.728 14.329", "Cu 2.517 1.455 16.373", "Pd 3.776 2.181 18.576", "Pd 6.294 3.634 21.033"]}, "with 3 layers": {"neighbours_beneath_from_the_first_layer_up": ["3 Cu at 2.64 Å, and straight above Cu at a depth of 6.31 Å", "3 Pd at 2.86 Å, and straight above Cu at a depth of 4.67 Å", "3 Pd at 2.83 Å, and straight above Cu at a depth of 9.15 Å"], "top_layer's_other_places_over_this_one_eV": {"3 Pd at 2.84 Å, and straight above Pd at a depth of 4.91 Å": 0.01}, "bader_charges_from_the_first_layer_up_e": [-0.1, 0.01, -0.02], "Hirshfeld_moments_from_the_first_layer_up_muB": [0.0, 0.0, 0.0], "top_layer's_d_band_centre_within_-10_to_8_eV_of_the_Fermi_level_eV": -2.39, "work_function_eV": 5.45, "atoms_ang": ["Cu 1.259 0.727 2.000", "Cu 2.518 1.454 4.056", "Cu -0.001 0.001 6.108", "Cu 1.257 0.729 8.165", "Cu 2.514 1.457 10.221", "Cu -0.004 0.004 12.280", "Cu 1.253 0.732 14.336", "Cu 2.511 1.460 16.384", "Pd 3.769 2.188 18.592", "Pd 6.285 3.644 21.058", "Pd 8.803 5.095 23.487"]}, "with the buried layer": {"top_atoms_ang": ["Cu -0.001 0.000 12.280", "Cu 1.258 0.727 14.322", "Pd 2.517 1.454 16.548", "Cu 3.776 2.180 18.770"]}}, "run_times": ["r²SCAN+rVV10 relaxation of a bulk metal in the DFT code, 2 runs (1 atoms): 8 to 9 s each on 8 vCPUs (AMD EPYC).", "r²SCAN+rVV10 relaxation of a clean slab (8 atoms): 64 s on 16 vCPUs (AMD EPYC).", "r²SCAN+rVV10 relaxation of whole layers, with the search for lower states, in the DFT code, 8 runs (9 to 11 atoms): 149 to 248 s each on 8 vCPUs (AMD EPYC).", "r²SCAN+rVV10 relaxation of whole layers from a shifted start, with no symmetry, in the DFT code, 4 runs (9 to 11 atoms): 41 to 360 s each on 8 vCPUs (AMD EPYC).", "PBEsol relaxation of a bulk metal in the DFT code, 2 runs (1 atoms): 7 s each on 8 vCPUs (AMD EPYC).", "PBEsol relaxation of a clean slab (8 atoms): 4 s on 16 vCPUs (AMD EPYC).", "PBEsol relaxation of whole layers, with the search for lower states, in the DFT code, 4 runs (9 to 11 atoms): 74 to 126 s each on 8 vCPUs (AMD EPYC).", "PBEsol relaxation of whole layers from a shifted start, with no symmetry, in the DFT code, 4 runs (9 to 11 atoms): 31 to 154 s each on 8 vCPUs (AMD EPYC).", "rev-vdW-DF2 relaxation of a bulk metal in the DFT code, 2 runs (1 atoms): 8 to 9 s each on 8 vCPUs (AMD EPYC).", "rev-vdW-DF2 relaxation of a clean slab (8 atoms): 5 s on 16 vCPUs (AMD EPYC).", "rev-vdW-DF2 relaxation of whole layers, with the search for lower states, in the DFT code, 4 runs (9 to 11 atoms): 77 to 149 s each on 8 vCPUs (AMD EPYC).", "rev-vdW-DF2 relaxation of whole layers from a shifted start, with no symmetry, in the DFT code, 4 runs (9 to 11 atoms): 33 to 140 s each on 8 vCPUs (AMD EPYC).", "RPBE relaxation of a bulk metal in the DFT code, 2 runs (1 atoms): 6 to 12 s each on 8 vCPUs (AMD EPYC).", "RPBE relaxation of a clean slab (8 atoms): 4 s on 16 vCPUs (AMD EPYC).", "RPBE relaxation of whole layers, with the search for lower states, in the DFT code, 4 runs (9 to 11 atoms): 81 to 131 s each on 8 vCPUs (AMD EPYC).", "RPBE relaxation of whole layers from a shifted start, with no symmetry, in the DFT code, 4 runs (9 to 11 atoms): 31 to 51 s each on 8 vCPUs (AMD EPYC).", "r²SCAN+rVV10 single point of a clean slab, with the search for lower states, in the DFT code (8 atoms): 57 s on 16 vCPUs (AMD EPYC).", "r²SCAN+rVV10 states of a free atom in the DFT code (1 atoms): 108 s on 8 vCPUs (AMD EPYC).", "PBEsol single point of a clean slab, with the search for lower states, in the DFT code (8 atoms): 31 s on 16 vCPUs (AMD EPYC).", "PBEsol states of a free atom in the DFT code (1 atoms): 14 s on 8 vCPUs (AMD EPYC).", "rev-vdW-DF2 single point of a clean slab, with the search for lower states, in the DFT code (8 atoms): 34 s on 16 vCPUs (AMD EPYC).", "rev-vdW-DF2 states of a free atom in the DFT code (1 atoms): 28 s on 8 vCPUs (AMD EPYC).", "RPBE single point of a clean slab, with the search for lower states, in the DFT code (8 atoms): 32 s on 16 vCPUs (AMD EPYC).", "RPBE states of a free atom in the DFT code (1 atoms): 18 s on 8 vCPUs (AMD EPYC)."]}